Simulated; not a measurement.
{"formula": "Ta3Nb4Ni6", "space_group": "R-3m", "property": "Bader charges", "method": {"name": "r²SCAN, with Bader's analysis of the density", "program": "our DFT code", "known_error": "In our tests on over 100 crystals, our DFT code's and VASP's mean charges of an element differed by 0.01 e in the median, and by about 0.3 e at most, in perchlorates, where our DFT code's match a calculation with all the electrons."}, "notes": ["Sites are numbered by element in the order of the structure's list, and are given only where an element's atoms differ by 0.05 e or more.", "A Bader charge is not an oxidation state: in a salt it's usually smaller, and in an alloy it also counts how the atoms share the space.", "Our own script averages the atoms' charges, and gives any maximum of the density on a bond between two like atoms of a non-metal or metalloid to those atoms.", "Electrons between the atoms, as in an electride, count as an atom's unless the density has a maximum there.", "The values leave out spin–orbit coupling."], "values": {"mean_charges_e": {"Ta": 0.56, "Nb": 0.71, "Ni": -0.75}, "charges_of_unlike_sites_e": {"Ta1": 0.46, "Ta2": 0.61}, "mean_basin_volumes_Å3": {"Ta": 15.7, "Nb": 14.9, "Ni": 13.2}}, "structure": {"cell": {"a": 4.914, "c": 26.626}, "sites": [["Ta", "3a", 0, 0, 0], ["Ta", "6c", 0, 0, 0.1646], ["Nb", "6c", 0, 0, 0.3468], ["Nb", "6c", 0, 0, 0.4518], ["Ni", "18h", 0.1637, 0.8363, 0.7452]], "relaxed_in": "r²SCAN", "starting_structure": "a guess, made by putting other elements into another crystal's structure, and relaxing or resizing it with learned potentials"}, "ground_state": {"method": "r²SCAN", "program": "our DFT code", "energy_above_hull_meV_per_atom": 2, "magnetic_order": "none"}, "run_times": {"this_property": ["Our DFT code, r²SCAN single point with Bader charges (13 atoms, 500 k-points): 63 s on 4 vCPUs (AMD EPYC)."]}}